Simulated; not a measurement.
{"formula": "SnAs4S7", "space_group": "P2_1/m", "property": "band gap", "method": {"name": "HSE06, without phonons or spin–orbit coupling, but for the values that name the coupling", "program": "dft", "known_error": "In our tests on 27 semiconductors to which it gave under 1 eV, HSE06 missed the measured gap by 0.2 eV on average."}, "notes": ["HSE06's band edges were sought on its k-mesh, at points where the ground state's bands lie at or near their edges, and where its own levels pointed to a narrower gap. So a place that symmetry doesn't fix is usually taken from those bands, and is only rough.", "The change that spin–orbit coupling makes to the gap is from HSE06 made self-consistent with it.", "Coordinates of k are in the reciprocal axes of the conventional cell."], "values": {"band_gap_eV": 0.49, "gap_type": "indirect", "valence_top_at": "Γ", "conduction_bottom_at": "zone-boundary point k = (0.5, 0, 0)", "least_direct_gap_eV": 0.76, "least_direct_gap_at": "near k = (0.09, 0, −0.15)", "band_gap_with_spin_orbit_eV": 0.49, "least_direct_gap_with_spin_orbit_eV": 0.75}, "structure": {"cell": {"a": 10.969, "b": 3.619, "c": 14.017, "beta": 104.45}, "sites": [["Sn", "2e", 0.1181, 0.25, 0.2802], ["As", "2e", 0.426, 0.25, 0.8906], ["As", "2e", 0.5505, 0.25, 0.6317], ["As", "2e", 0.8319, 0.25, 0.0363], ["As", "2e", 0.8478, 0.25, 0.4785], ["S", "2e", 0.0106, 0.25, 0.6108], ["S", "2e", 0.0341, 0.25, 0.8964], ["S", "2e", 0.2656, 0.25, 0.4627], ["S", "2e", 0.3946, 0.25, 0.0432], ["S", "2e", 0.5569, 0.25, 0.3186], ["S", "2e", 0.7182, 0.25, 0.7611], ["S", "2e", 0.7389, 0.25, 0.1653]], "relaxed_in": "r²SCAN+rVV10", "starting_structure": "a guess, made by putting other elements into another crystal's structure, and relaxing or resizing it with learned potentials"}, "ground_state": {"method": "r²SCAN+rVV10", "program": "dft", "energy_above_hull_meV_per_atom": 77, "band_gap_eV": 0.15, "band_gap_with_spin_orbit_eV": 0.14, "magnetic_order": "none"}, "notes_on_the_results": {"notes": ["At their nearest, the two edges' k-points lie 0.30 Å⁻¹ apart."]}, "run_times": {"this_property": ["HSE06 single point with band energies, 3 runs (24 atoms, 30 k-points): from 41 s (bands at 4 k-points) to 55 s (bands at 9 k-points) on 32 vCPUs (AMD EPYC), summing to 2.5 min.", "HSE06 single point with band energies (24 atoms, 15 k-points, bands at 2 k-points): 26 s on 16 vCPUs (AMD EPYC).", "HSE06+SOC single point with band energies (24 atoms, 15 k-points, bands at 2 k-points): 2.1 min on 32 vCPUs (AMD EPYC).", "Together these used 2.6 vCPU-hours."]}}